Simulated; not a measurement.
{"series": "Vacancies, alone or with a guest, diffusing along the Σ5 (001) twist boundary of Si (diamond)", "what_changes": "the moving element or its charge", "about": "These values are gathered from the members' own records, and the series may have further members that aren't given here. A pair of members is compared in the methods that have both. The methods disagree on it if two put it in opposite orders, each by more than any stated margin, and it's otherwise too close to tell if one is within that margin. Signs are counted likewise. A percentage is null where the mean size is within the margin. Agreement between methods doesn't show that they're right.", "quantities": [{"quantity": "migration barrier in the easiest direction, in eV", "methods_and_checks": ["r²SCAN forms and saddles in the DFT code, from a learned potential's search, with the other methods as single points on those structures, scaled to their own lattices. They're at 0 K, with one defect in a small periodic cell. Each migration barrier counts from the lowest state in its own cell, so a boundary that binds the mover can have a higher one than the crystal and still carry more. A migration barrier leaves out the cost of forming the defect. A charged cell has no correction for its images. DD-PBE0 is a dielectric-dependent hybrid, whose share of exact exchange, 0.085, is one over r²SCAN's electronic permittivity of the host. Too few measurements could be compared to pass or fail our migration barriers in semiconductors. The mean error of r²SCAN was 1.39 eV for 5 activation energies of guests in polycrystalline Si, two of them of one guest (51% of their size, with 4 of ours too low). A dopant's measured one includes the cost of forming the defect that carries it, which a migration barrier doesn't. Counted instead from the dopant on its site, as we did only afterwards, As's two values are 30 and 33% too low."], "members": [{"member": "Ge in place of Si, with one Si vacancy, at charge 0", "r²SCAN": 2.15, "HSE06": 2.33, "DD-PBE0": 2.11, "PBEsol": 1.87}, {"member": "As in place of Si, with one Si vacancy, at charge 0", "note": "For As in place of Si, with one Si vacancy, at the boundary: the final single point at its highest point along [310] may be in another electronic state than the one that was relaxed, or differ by its mesh. Its largest force is 0.01 eV/Å.", "r²SCAN": 2.19, "HSE06": 2.21, "DD-PBE0": 2.04, "PBEsol": 1.75}], "agreement": {"margin": 0.05, "all methods": {"on_each_member's_sign": {"agree": 2, "disagree": 0}, "on_each_pair's_order": {"agree": 0, "disagree": 0, "too_close_to_tell": 1}}, "HSE06 against r²SCAN": {"on_each_member's_sign": {"agree": 2, "disagree": 0}, "on_each_pair's_order": {"agree": 0, "disagree": 0, "too_close_to_tell": 1}, "mean_difference": 0.1, "mean_absolute_difference_as_percent_of_the_mean_size": 4.6, "mean_absolute_difference_in_changes_between_members_as_percent_of_their_mean_size": null}, "DD-PBE0 against r²SCAN": {"on_each_member's_sign": {"agree": 2, "disagree": 0}, "on_each_pair's_order": {"agree": 0, "disagree": 0, "too_close_to_tell": 1}, "mean_difference": -0.095, "mean_absolute_difference_as_percent_of_the_mean_size": 4.4, "mean_absolute_difference_in_changes_between_members_as_percent_of_their_mean_size": null}, "PBEsol against r²SCAN": {"on_each_member's_sign": {"agree": 2, "disagree": 0}, "on_each_pair's_order": {"agree": 0, "disagree": 0, "too_close_to_tell": 1}, "mean_difference": -0.36, "mean_absolute_difference_as_percent_of_the_mean_size": 16.6, "mean_absolute_difference_in_changes_between_members_as_percent_of_their_mean_size": null}}}, {"quantity": "segregation energy of the lowest state, in eV (negative where it's bound)", "methods_and_checks": ["r²SCAN forms and saddles in the DFT code, from a learned potential's search, with the other methods as single points on those structures, scaled to their own lattices. They're at 0 K, with one defect in a small periodic cell. Each migration barrier counts from the lowest state in its own cell, so a boundary that binds the mover can have a higher one than the crystal and still carry more. A migration barrier leaves out the cost of forming the defect. A charged cell has no correction for its images. DD-PBE0 is a dielectric-dependent hybrid, whose share of exact exchange, 0.085, is one over r²SCAN's electronic permittivity of the host. Too few measurements could be compared to pass or fail our migration barriers in semiconductors. The mean error of r²SCAN was 1.39 eV for 5 activation energies of guests in polycrystalline Si, two of them of one guest (51% of their size, with 4 of ours too low). A dopant's measured one includes the cost of forming the defect that carries it, which a migration barrier doesn't. Counted instead from the dopant on its site, as we did only afterwards, As's two values are 30 and 33% too low."], "members": [{"member": "Ge in place of Si, with one Si vacancy, at charge 0", "r²SCAN": -2.41, "HSE06": -2.57, "DD-PBE0": -2.32, "PBEsol": -2.03}, {"member": "As in place of Si, with one Si vacancy, at charge 0", "note": "For As in place of Si, with one Si vacancy, at the boundary: the final single point at its highest point along [310] may be in another electronic state than the one that was relaxed, or differ by its mesh. Its largest force is 0.01 eV/Å.", "r²SCAN": -2.06, "HSE06": -2.15, "DD-PBE0": -1.98, "PBEsol": -1.75}], "agreement": {"margin": 0.05, "all methods": {"on_each_member's_sign": {"agree": 2, "disagree": 0}, "on_each_pair's_order": {"agree": 1, "disagree": 0}}, "HSE06 against r²SCAN": {"on_each_member's_sign": {"agree": 2, "disagree": 0}, "on_each_pair's_order": {"agree": 1, "disagree": 0}, "mean_difference": -0.125, "mean_absolute_difference_as_percent_of_the_mean_size": 5.6, "mean_absolute_difference_in_changes_between_members_as_percent_of_their_mean_size": 20.0}, "DD-PBE0 against r²SCAN": {"on_each_member's_sign": {"agree": 2, "disagree": 0}, "on_each_pair's_order": {"agree": 1, "disagree": 0}, "mean_difference": 0.085, "mean_absolute_difference_as_percent_of_the_mean_size": 3.8, "mean_absolute_difference_in_changes_between_members_as_percent_of_their_mean_size": 2.9}, "PBEsol against r²SCAN": {"on_each_member's_sign": {"agree": 2, "disagree": 0}, "on_each_pair's_order": {"agree": 1, "disagree": 0}, "mean_difference": 0.345, "mean_absolute_difference_as_percent_of_the_mean_size": 15.4, "mean_absolute_difference_in_changes_between_members_as_percent_of_their_mean_size": 20.0}}}, {"quantity": "migration barrier in the easiest direction less the perfect crystal's, in eV", "methods_and_checks": ["r²SCAN forms and saddles in the DFT code, from a learned potential's search, with the other methods as single points on those structures, scaled to their own lattices. They're at 0 K, with one defect in a small periodic cell. Each migration barrier counts from the lowest state in its own cell, so a boundary that binds the mover can have a higher one than the crystal and still carry more. A migration barrier leaves out the cost of forming the defect. A charged cell has no correction for its images. DD-PBE0 is a dielectric-dependent hybrid, whose share of exact exchange, 0.085, is one over r²SCAN's electronic permittivity of the host. Too few measurements could be compared to pass or fail our migration barriers in semiconductors. The mean error of r²SCAN was 1.39 eV for 5 activation energies of guests in polycrystalline Si, two of them of one guest (51% of their size, with 4 of ours too low). A dopant's measured one includes the cost of forming the defect that carries it, which a migration barrier doesn't. Counted instead from the dopant on its site, as we did only afterwards, As's two values are 30 and 33% too low."], "members": [{"member": "Ge in place of Si, with one Si vacancy, at charge 0", "r²SCAN": 1.64, "HSE06": 1.72, "DD-PBE0": 1.54, "PBEsol": 1.53}, {"member": "As in place of Si, with one Si vacancy, at charge 0", "note": "For As in place of Si, with one Si vacancy, at the boundary: the final single point at its highest point along [310] may be in another electronic state than the one that was relaxed, or differ by its mesh. Its largest force is 0.01 eV/Å.", "r²SCAN": 1.05, "HSE06": 1.04, "DD-PBE0": 0.94, "PBEsol": 0.79}], "agreement": {"margin": 0.05, "all methods": {"on_each_member's_sign": {"agree": 2, "disagree": 0}, "on_each_pair's_order": {"agree": 1, "disagree": 0}}, "HSE06 against r²SCAN": {"on_each_member's_sign": {"agree": 2, "disagree": 0}, "on_each_pair's_order": {"agree": 1, "disagree": 0}, "mean_difference": 0.035, "mean_absolute_difference_as_percent_of_the_mean_size": 3.3, "mean_absolute_difference_in_changes_between_members_as_percent_of_their_mean_size": 15.3}, "DD-PBE0 against r²SCAN": {"on_each_member's_sign": {"agree": 2, "disagree": 0}, "on_each_pair's_order": {"agree": 1, "disagree": 0}, "mean_difference": -0.105, "mean_absolute_difference_as_percent_of_the_mean_size": 7.8, "mean_absolute_difference_in_changes_between_members_as_percent_of_their_mean_size": 1.7}, "PBEsol against r²SCAN": {"on_each_member's_sign": {"agree": 2, "disagree": 0}, "on_each_pair's_order": {"agree": 1, "disagree": 0}, "mean_difference": -0.185, "mean_absolute_difference_as_percent_of_the_mean_size": 13.8, "mean_absolute_difference_in_changes_between_members_as_percent_of_their_mean_size": 25.4}}}, {"quantity": "activation energy of that mover's dilute flux in the easiest direction less the perfect crystal's, in eV (with the segregation energy counted)", "methods_and_checks": ["r²SCAN forms and saddles in the DFT code, from a learned potential's search, with the other methods as single points on those structures, scaled to their own lattices. They're at 0 K, with one defect in a small periodic cell. Each migration barrier counts from the lowest state in its own cell, so a boundary that binds the mover can have a higher one than the crystal and still carry more. A migration barrier leaves out the cost of forming the defect. A charged cell has no correction for its images. DD-PBE0 is a dielectric-dependent hybrid, whose share of exact exchange, 0.085, is one over r²SCAN's electronic permittivity of the host. Too few measurements could be compared to pass or fail our migration barriers in semiconductors. The mean error of r²SCAN was 1.39 eV for 5 activation energies of guests in polycrystalline Si, two of them of one guest (51% of their size, with 4 of ours too low). A dopant's measured one includes the cost of forming the defect that carries it, which a migration barrier doesn't. Counted instead from the dopant on its site, as we did only afterwards, As's two values are 30 and 33% too low."], "members": [{"member": "Ge in place of Si, with one Si vacancy, at charge 0", "r²SCAN": -0.77, "HSE06": -0.86, "DD-PBE0": -0.77, "PBEsol": -0.51}, {"member": "As in place of Si, with one Si vacancy, at charge 0", "note": "For As in place of Si, with one Si vacancy, at the boundary: the final single point at its highest point along [310] may be in another electronic state than the one that was relaxed, or differ by its mesh. Its largest force is 0.01 eV/Å.", "r²SCAN": -1.0, "HSE06": -1.11, "DD-PBE0": -1.04, "PBEsol": -0.96}], "agreement": {"margin": 0.05, "all methods": {"on_each_member's_sign": {"agree": 2, "disagree": 0}, "on_each_pair's_order": {"agree": 1, "disagree": 0}}, "HSE06 against r²SCAN": {"on_each_member's_sign": {"agree": 2, "disagree": 0}, "on_each_pair's_order": {"agree": 1, "disagree": 0}, "mean_difference": -0.1, "mean_absolute_difference_as_percent_of_the_mean_size": 11.3, "mean_absolute_difference_in_changes_between_members_as_percent_of_their_mean_size": 8.7}, "DD-PBE0 against r²SCAN": {"on_each_member's_sign": {"agree": 2, "disagree": 0}, "on_each_pair's_order": {"agree": 1, "disagree": 0}, "mean_difference": -0.02, "mean_absolute_difference_as_percent_of_the_mean_size": 2.3, "mean_absolute_difference_in_changes_between_members_as_percent_of_their_mean_size": 17.4}, "PBEsol against r²SCAN": {"on_each_member's_sign": {"agree": 2, "disagree": 0}, "on_each_pair's_order": {"agree": 1, "disagree": 0}, "mean_difference": 0.15, "mean_absolute_difference_as_percent_of_the_mean_size": 16.9, "mean_absolute_difference_in_changes_between_members_as_percent_of_their_mean_size": 95.7}}}]}